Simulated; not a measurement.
{"formula": "CsCmTe4", "space_group": "P4/nbm", "property": "Bader charges", "method": {"name": "r²SCAN+rVV10, with Bader's analysis of the density", "program": "our DFT code", "known_error": "In our tests on over 100 crystals, our DFT code's and VASP's mean charges of an element differed by 0.01 e in the median, and by about 0.3 e at most, in perchlorates, where our DFT code's match a calculation with all the electrons."}, "notes": ["A Bader charge is not an oxidation state: in a salt it's usually smaller, and in an alloy it also counts how the atoms share the space.", "Our own script averages the atoms' charges, and gives any maximum of the density on a bond between two like atoms of a non-metal or metalloid to those atoms.", "The values leave out spin–orbit coupling.", "The remaining notes are on the crystal's structure and ground state.", "Nearly all the compounds of Cm from which the hull is built are copies of like elements' compounds, so a missing competing phase is likelier than usual.", "Without spin–orbit coupling, a narrow gap in r²SCAN+rVV10 of a compound of Sb, Te, Hg or Tl can be too wide as well as too narrow.", "r²SCAN+rVV10 can choose the wrong magnetic order, or give one to a crystal that really has none."], "caution": "The crystal's structure or ground state is in some doubt; see the notes after the results.", "values": {"mean_charges_e": {"Cs": 0.77, "Cm": 1.61, "Te": -0.59}, "mean_basin_volumes_Å3": {"Cs": 40.8, "Cm": 21.5, "Te": 39.9}}, "structure": {"origin_choice": 2, "cell": {"a": 6.906, "c": 9.439}, "sites": [["Cs", "2a", 0.25, 0.25, 0], ["Cm", "2b", 0.25, 0.25, 0.5], ["Te", "8m", 0.1067, 0.8933, 0.3035]], "relaxed_in": "r²SCAN+rVV10", "starting_structure": "a guess, made by putting other elements into another crystal's structure, with its cell estimated from like compounds, by learned potentials and a fit to DFT's volumes"}, "ground_state": {"method": "r²SCAN+rVV10", "program": "our DFT code", "energy_above_hull_meV_per_atom": 0, "magnetic_order": "antiferromagnetic"}, "notes_on_the_results": {"notes": ["The remaining notes are on the crystal's structure and ground state.", "The ground state's band edges weren't searched for again with spin–orbit coupling, so its gap with that may be too wide."]}, "run_times": {"this_property": ["Our DFT code, r²SCAN+rVV10 single point with Bader charges (24 atoms, 48 k-points, spin-polarised): 81 s on 16 vCPUs (Intel Xeon)."]}}